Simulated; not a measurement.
{"property": "nucleation of a metal on a surface: a small cluster, flat against heaped", "metal": "Al", "atoms": 4, "substrate": "TiN(111), with a full layer of O in the places of the next N", "series": ["Al clusters on TiN(111), with a full layer of O in the places of the next N, by the number of atoms", "Clusters of 4 atoms on TiN(111), with a full layer of O in the places of the next N, by the metal", "Clusters of 4 Al atoms, by the substrate"], "slab": "The slab was cut from the bulk crystal, with 7 atomic layers, of which 4 are Ti. The lowest 3 are held at the bulk's places. A held layer of O covers its back. Its cell has 108 atoms. The full, ordered layer is an idealised ending.", "method": "Plane-wave PAW DFT, with a dipole correction, a 3×3 k-mesh and 0.15 eV of Gaussian smearing, from which the energies are extrapolated to none. r²SCAN+rVV10 (cutoff 570 eV) chose the structures. RPBE (510 eV) and PBEsol (510 eV) relaxed those again wherever they give a value, with no wider search. All are on r²SCAN+rVV10's lattice. In the DFT code each final energy had a search for lower electronic states with collinear spins, which doesn't try every magnetic order. There is no spin–orbit, zero-point or thermal term, and no vibrations were calculated. The free atom is in each method's lowest state, which needn't be the real atom's.", "search": "The learned potentials PET-MAD-S v1.6.0 and PET-OMat-S v1.0.0 (with D3) and a third one relaxed 450 random, grown and altered starts, and any that split or came within 4.3 Å of its periodic image was dropped. r²SCAN+rVV10 at 450 eV on a 2×2 k-mesh shifted off Γ began to relax 19 of their low structures, and went on with 4, of which 2 had the full settings. A potential also chose some of the relaxations' steps, but every structure here ends on DFT's own forces (at most 0.06 eV/Å, or 0.08 in the other relaxed methods).", "definitions": "A cluster is heaped if an atom sits on top of others, or stands over 1.2 Å above one and clearly further from the slab, so an upright one counts. Any other is called flat, and can be tilted, puckered or even three-dimensional. Either may be a saddle. One under which a bond of the slab has parted counts apart, as reacted. Reactions, alloying and defects weren't searched for. But for their difference, the energies are of the lower of flat and heaped, and a positive binding is a gain.", "known_errors": "This method missed our own marks against measurements. In r²SCAN+rVV10, dimers' binding on metals had a median error of 47% (0.09 eV; always guessing the measured median gives 34%), too strong in 6 of 14, with the right sign in 10 of 11 changes over 0.1 eV. Lone atoms' binding, nearly all on metals, had a median error of 26% (0.53 eV; always guessing the measured median gives 15%), too strong in 21 of 26, with the right sign in 48 of 62 changes over 0.1 eV. Whether the flat cluster of six is the lower gave the observed wetting in 50 of 59 pairs, and wrongly said 'wets' in 9 and 'does not wet' in 0, while guessing that metals alone are wetted gets 50. No nitride, silica or passivated face was among these. A search of twice the effort from another seed, on 25 random pairs of this sort, ended over 0.1 eV lower for 8 of 129 structures and as much higher for 1 (by at most 1.2 eV, or 11% of that one's binding against free atoms). It found 6 forms that the first hadn't, and missed 3. With a denser mesh (and a metal one layer thicker) or a wider sheet, the binding per atom of 12 clusters of four against free atoms moved by at most 0.09 eV (2%). Heaped less flat moved by at most 0.11 eV (10% of its mean size), but for one case whose new search missed the lowest heap, by 2.0 eV.", "doubts": ["Some of these results are doubtful; see the notes after them."], "energies_eV": {"heaped less flat, for the whole cluster (positive if flat is lower)": {"r²SCAN+rVV10": -0.44, "RPBE": -0.44, "PBEsol": -0.29}, "binding per atom, against lone adatoms": {"r²SCAN+rVV10": -0.14, "RPBE": -0.04, "PBEsol": -0.08}, "binding of the last atom, against a lone adatom": {"r²SCAN+rVV10": 0.22, "RPBE": 0.29, "PBEsol": 0.08}, "energy per atom over the bulk metal": {"r²SCAN+rVV10": 0.14, "RPBE": 0.19, "PBEsol": 0.16}, "binding per atom, against free atoms": {"r²SCAN+rVV10": 3.6, "RPBE": 2.97, "PBEsol": 3.65}, "binding against two clusters, of 2 and 2 atoms": {"r²SCAN+rVV10": 0.26, "RPBE": 0.36, "PBEsol": 0.02}}, "agreement_on_the_sign": {"heaped less flat, for the whole cluster (positive if flat is lower)": "all 3 methods agree", "binding per atom, against lone adatoms": "too close to tell, as a value is within 0.04 eV of zero"}, "structures_in_r²SCAN+rVV10": {"surface_cell_ang": [[10.35, 0.0], [-5.17, 8.96]], "flat": {"shape": "planar", "raised_atoms": 0, "distances_between_neighbours_ang": [2.69, 2.69, 2.79], "each_atom's_nearest_in_the_slab_ang": ["O 1.88", "O 1.83, O 1.84", "O 1.83, O 1.84", "O 1.84, O 1.84, O 1.89"], "heights_over_the_clean_slab's_highest_atom_but_H_ang": [1.96, 1.45, 1.45, 1.19], "largest_move_of_a_slab_atom_but_H_ang": 0.49, "bader_charge_e": 5.16, "atoms'_Hirshfeld_moments_muB": [0.0, 0.0, 0.0, 0.0], "moment_of_the_cell_muB": 0.0, "work_function_eV": 3.87, "binding_within_the_cluster_lifted_off_and_frozen_eV": 5.12, "binding_of_that_frozen_cluster_to_the_slab_eV": 8.82, "distance_to_its_periodic_image_ang": 6.4, "atoms_from_its_middle_ang": ["Al 0.07 -0.11 0.45", "Al 1.07 2.32 -0.06", "Al -2.55 0.23 -0.06", "Al 1.41 -2.44 -0.32"], "nearest_slab_atoms_ang": ["O -2.74 -1.08 -1.32", "O 2.31 1.83 -1.32", "O -0.07 -2.66 -1.39", "O 2.34 -1.27 -1.39", "O -0.02 3.17 -1.28", "O -2.73 1.60 -1.28", "O -0.14 0.25 -1.39", "O 2.26 -3.91 -1.17", "Ti 0.69 1.74 -2.65", "Ti -1.86 0.27 -2.65", "Ti 0.68 -1.17 -2.66", "Ti 0.70 -4.25 -2.49", "Ti 3.33 -2.73 -2.49", "O -5.32 0.27 -1.43", "O 2.43 4.74 -1.43", "N 1.57 -2.72 -3.69"]}, "heaped": {"shape": "three-dimensional", "raised_atoms": 1, "distances_between_neighbours_ang": [2.6, 2.6, 2.6, 3.15, 3.15, 3.15], "each_atom's_nearest_in_the_slab_ang": ["O 1.85, O 1.85", "O 3.01", "O 1.85, O 1.85", "O 1.85, O 1.85"], "heights_over_the_clean_slab's_highest_atom_but_H_ang": [1.3, 3.16, 1.3, 1.3], "largest_move_of_a_slab_atom_but_H_ang": 0.28, "bader_charge_e": 4.59, "atoms'_Hirshfeld_moments_muB": [0.0, 0.7, 0.0, 0.0], "moment_of_the_cell_muB": 0.9, "work_function_eV": 4.51, "binding_within_the_cluster_lifted_off_and_frozen_eV": 6.1, "binding_of_that_frozen_cluster_to_the_slab_eV": 8.29, "distance_to_its_periodic_image_ang": 7.8, "atoms_from_its_middle_ang": ["Al -0.91 1.57 -0.46", "Al 0.00 0.00 1.39", "Al -0.91 -1.58 -0.46", "Al 1.82 0.00 -0.47"], "nearest_slab_atoms_ang": ["O -2.39 -1.49 -1.57", "O -0.09 -2.81 -1.57", "O -2.39 1.49 -1.57", "O 2.48 -1.32 -1.57", "O 2.48 1.33 -1.57", "O -0.09 2.81 -1.57", "O 0.00 0.00 -1.62", "Ti -1.77 -3.06 -2.78", "Ti -1.77 3.07 -2.78", "Ti 3.54 0.00 -2.78", "Ti 0.88 -1.52 -2.88", "Ti 0.88 1.52 -2.88", "Ti -1.75 0.00 -2.88"]}}, "lone_adatom": {"binding_against_the_free_atom_eV": {"r²SCAN+rVV10": 3.73, "RPBE": 3.01, "PBEsol": 3.74}, "in_r²SCAN+rVV10": {"each_atom's_nearest_in_the_slab_ang": ["O 1.86, O 1.86, O 1.86"], "heights_over_the_clean_slab's_highest_atom_but_H_ang": [1.17], "largest_move_of_a_slab_atom_but_H_ang": 0.23, "bader_charge_e": 1.81, "atoms'_Hirshfeld_moments_muB": [0.7], "moment_of_the_cell_muB": 0.9, "work_function_eV": 5.03}}, "free_atom's_unpaired_electrons": {"r²SCAN+rVV10": 1.0, "RPBE": 1.0, "PBEsol": 1.0}, "bulk_metal_cohesive_energy_eV": {"r²SCAN+rVV10": 3.74, "RPBE": 3.16, "PBEsol": 3.81}, "clean_slab_in_r²SCAN+rVV10": {"work_function_eV": 5.64}, "other_runs": "Those of the lone adatom, the clean slab and the other references are in this pair's record of two atoms, and each smaller cluster's in its own.", "notes_on_the_results": {"doubts": ["With 4 Al a learned potential gave a lower structure that came too near its periodic image, such as an endless chain, so a larger cell may hold a lower and longer shape."]}, "run_times": ["relaxations with a learned potential, and not DFT, 5 runs (112 atoms): 1 to 18 s each on one shared H100.", "search for a cluster's structures on the learned potential PET-MAD-S v1.6.0 (112 atoms): 794 s on 8 vCPUs (AMD EPYC).", "search for a cluster's structures on the learned potential PET-OMat-S v1.0.0 (112 atoms): 447 s on 8 vCPUs (AMD EPYC).", "r²SCAN+rVV10 points of a first look at a cluster, in the DFT code, 10 runs (112 atoms): 71 to 253 s each on 8 vCPUs (AMD EPYC, AMD EPYC 9755, Intel Xeon).", "r²SCAN+rVV10 points of a first look at a cluster (first steps chosen on PET-MAD-S v1.6.0, corrected to them), in the DFT code, 6 runs (112 atoms): 79 to 204 s each on 8 vCPUs (AMD EPYC, AMD EPYC 9755, Intel Xeon).", "r²SCAN+rVV10 points of a first look at a cluster (first steps chosen on PET-OMat-S v1.0.0, corrected to them), in the DFT code, 3 runs (112 atoms): 90 to 317 s each on 8 vCPUs (AMD EPYC 9755, Intel Xeon).", "r²SCAN+rVV10 points that relax a cluster (first steps chosen on PET-MAD-S v1.6.0, corrected to them), in the DFT code (112 atoms): 397 s on 8 vCPUs (Intel Xeon).", "r²SCAN+rVV10 points that relax a cluster, with the search for lower states, in the DFT code, 2 runs (112 atoms): 687 to 1,022 s each on 32 vCPUs (AMD EPYC, AMD EPYC 9755).", "RPBE points that relax a cluster, with the search for lower states, in the DFT code, 2 runs (112 atoms): 319 to 816 s each on 32 vCPUs (Intel Xeon).", "PBEsol points that relax a cluster, with the search for lower states, in the DFT code, 2 runs (112 atoms): 292 to 418 s each on 32 vCPUs (AMD EPYC, Intel Xeon).", "r²SCAN+rVV10 single points of a cluster lifted off its slab, with the search for lower states, in the DFT code, 2 runs (4 atoms): 149 to 179 s each on 8 vCPUs (AMD EPYC 9755)."]}